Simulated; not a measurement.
{"formula": "Ra2Cu2NpS5", "space_group": "C2/m", "property": "Bader charges", "method": {"name": "r²SCAN, with Bader's analysis of the density", "program": "our DFT code", "known_error": "In our tests on over 100 crystals, our DFT code's and VASP's mean charges of an element differed by 0.01 e in the median, and by about 0.3 e at most, in perchlorates, where our DFT code's match a calculation with all the electrons."}, "notes": ["Sites are numbered by element in the order of the structure's list, and are given only where an element's atoms differ by 0.05 e or more.", "A Bader charge is not an oxidation state: in a salt it's usually smaller, and in an alloy it also counts how the atoms share the space.", "Our own script averages the atoms' charges, and gives any maximum of the density on a bond between two like atoms of a non-metal or metalloid to those atoms.", "The values leave out spin–orbit coupling.", "The remaining notes are on the crystal's structure and ground state.", "Nearly all the compounds of Ra from which the hull is built are copies of like elements' compounds, so a missing competing phase is likelier than usual.", "A partly filled 5f shell has several states in r²SCAN, and a calculation can end in one that is up to 0.1 eV per atom above the lowest, with another gap and another ranking of the magnetic orders.", "The ground state's moments on neptunium are the spins alone, without the orbital moments that spin–orbit coupling brings. The real moments on neptunium, and their order, may be quite different, or they may vanish.", "r²SCAN puts the filled 5f levels of neptunium too high and the empty ones too low, so the real gap may be much wider than r²SCAN's.", "r²SCAN can choose the wrong magnetic order, or give one to a crystal that really has none."], "caution": "The crystal's structure or ground state is in some doubt; see the notes after the results.", "structure": {"cell": {"a": 13.986, "b": 4.117, "c": 9.415, "beta": 115.66}, "sites": [["Ra", "4i", 0.1786, 0, 0.699], ["Cu", "4i", 0.4506, 0, 0.7045], ["Np", "2a", 0, 0, 0], ["S", "2d", 0, 0.5, 0.5], ["S", "4i", 0.1375, 0, 0.3047], ["S", "4i", 0.3922, 0, 0.0638]], "relaxed_in": "r²SCAN", "starting_structure": "a guess, made by putting other elements into another crystal's structure, with its cell estimated from like compounds, by learned potentials and a fit to DFT's volumes"}, "values": {"mean_charges_e": {"Ra": 1.52, "Cu": 0.47, "Np": 1.97, "S": -1.19}, "charges_of_unlike_sites_e": {"S1": -1.26, "S2": -1.15, "S3": -1.2}, "mean_basin_volumes_Å3": {"Ra": 29.6, "Cu": 13.7, "Np": 19.1, "S": 27.7}}, "ground_state": {"method": "r²SCAN", "program": "our DFT code", "energy_above_hull_meV_per_atom": 0, "magnetic_order": "antiferromagnetic", "kind_of_order_is_decided_in_this_method": false}, "notes_on_the_results": {"notes": ["The remaining notes are on the crystal's structure and ground state.", "The magnetic order is undecided, since the lowest states are too close to rank with confidence.", "The gap depends on the order: in r²SCAN and on the same k-points, another state, with a net moment of 3.0 μB per formula unit, has a gap that is 0.06 eV narrower."]}, "run_times": {"this_property": ["Our DFT code, r²SCAN single point with Bader charges (20 atoms, 96 k-points, spin-polarised): 7.1 min on 16 vCPUs (Intel Xeon)."]}}